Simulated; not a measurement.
{"series": "Selective deposition: AlMe₃ [trimethylaluminium] on a layer of each inhibitor on amorphous Al₂O₃ with 7.2 OH per nm²", "what_changes": "the inhibitor", "about": "These values are gathered from the members' own records, and the series may have further members that aren't given here. A pair of members is compared in the methods that have both. The methods disagree on it if two put it in opposite orders, each by more than any stated margin, and it's otherwise too close to tell if one is within that margin. Signs are counted likewise. A percentage is null where the mean size is within the margin. Agreement between methods doesn't show that they're right.", "quantities": [{"quantity": "the whole precursor's adsorption energy on the full layer, in eV", "methods_and_checks": ["Plane-wave PAW DFT on slabs in the DFT code. Learned potentials proposed the structures, r²SCAN+rVV10 converged them, and any other method is a single point on those. Energies have no zero-point terms. Each member has the fastest of its searched reactions, by transition-state theory at 250 °C and 10 Pa, so the sort can change along the series. A product can fall back until its by-product leaves, or until a further step uses it up, which is assumed to take a second. An H atom that splits off an arriving molecule on a metal is assumed not to return. The layer is one packing in a small periodic cell, on an ideal slab, and a missing molecule repeats in every cell. A real layer has a range of gaps, and boundaries and dirt, and can spread aside to make room. A co-reactant can also change it, as by hydrolysing a silane's remaining ligands. So these numbers don't say whether a real film grows. No barrier in a layer has been checked against a measurement. Forty cases on layers were searched again, from another seed and with twice the effort. In r²SCAN+rVV10, 76 bound states moved by 0.06 eV on average (5% of the binding), and three were lower by 0.2 to 0.9 eV. 126 reactions' tops moved by 0.15 eV (13% of their mean distance from the gas's level): 12 were lower by 0.2 to 1.3 eV, and 14 higher by 0.2 to 1.0. So the fastest rate at 250 °C moved over a hundredfold on 17 of 75 faces. Both searches share their potentials and their rules for sites, and can miss the same path. These are calculated steps on ideal slabs, and no forecast of whether or where a film grows, even where the methods agree. A rule that we built on such steps called 22 of 50 published cases of selective deposition rightly (44%), where always saying “no selectivity” gets 25."], "members": [{"member": "AcOH [acetic acid]", "r²SCAN+rVV10": -1.34, "rev-vdW-DF2": -1.13, "optB88-vdW": -1.3, "HSE06-D3(BJ)": -1.28, "ωB97M-V": -1.35}, {"member": "SiMe₂(NMe₂)₂ [bis(dimethylamino)dimethylsilane]", "r²SCAN+rVV10": -1.7, "rev-vdW-DF2": -1.48, "optB88-vdW": -1.7, "HSE06-D3(BJ)": -1.69, "ωB97M-V": -1.67}, {"member": "SiMe₃(NMe₂) [(dimethylamino)trimethylsilane]", "r²SCAN+rVV10": -0.9, "rev-vdW-DF2": -0.65, "optB88-vdW": -0.89, "HSE06-D3(BJ)": -0.85, "ωB97M-V": -1.03}, {"member": "aniline", "r²SCAN+rVV10": -0.5, "rev-vdW-DF2": -0.38, "optB88-vdW": -0.53, "HSE06-D3(BJ)": -0.51, "ωB97M-V": -0.52}], "agreement": {"margin": 0.1, "all methods": {"on_each_member's_sign": {"agree": 4, "disagree": 0}, "on_each_pair's_order": {"agree": 6, "disagree": 0}}, "rev-vdW-DF2 against r²SCAN+rVV10": {"on_each_member's_sign": {"agree": 4, "disagree": 0}, "on_each_pair's_order": {"agree": 6, "disagree": 0}, "mean_difference": 0.2, "mean_absolute_difference_as_percent_of_the_mean_size": 18.0, "mean_absolute_difference_in_changes_between_members_as_percent_of_their_mean_size": 9.9}, "optB88-vdW against r²SCAN+rVV10": {"on_each_member's_sign": {"agree": 4, "disagree": 0}, "on_each_pair's_order": {"agree": 6, "disagree": 0}, "mean_difference": 0.005, "mean_absolute_difference_as_percent_of_the_mean_size": 1.8, "mean_absolute_difference_in_changes_between_members_as_percent_of_their_mean_size": 5.4}, "HSE06-D3(BJ) against r²SCAN+rVV10": {"on_each_member's_sign": {"agree": 4, "disagree": 0}, "on_each_pair's_order": {"agree": 6, "disagree": 0}, "mean_difference": 0.0275, "mean_absolute_difference_as_percent_of_the_mean_size": 2.9, "mean_absolute_difference_in_changes_between_members_as_percent_of_their_mean_size": 6.2}, "ωB97M-V against r²SCAN+rVV10": {"on_each_member's_sign": {"agree": 4, "disagree": 0}, "on_each_pair's_order": {"agree": 6, "disagree": 0}, "mean_difference": -0.0325, "mean_absolute_difference_as_percent_of_the_mean_size": 4.3, "mean_absolute_difference_in_changes_between_members_as_percent_of_their_mean_size": 12.1}}}, {"quantity": "the energy of the fastest reaction's top on the full layer, from the reactants, in eV", "methods_and_checks": ["Plane-wave PAW DFT on slabs in the DFT code. Learned potentials proposed the structures, r²SCAN+rVV10 converged them, and any other method is a single point on those. Energies have no zero-point terms. Each member has the fastest of its searched reactions, by transition-state theory at 250 °C and 10 Pa, so the sort can change along the series. A product can fall back until its by-product leaves, or until a further step uses it up, which is assumed to take a second. An H atom that splits off an arriving molecule on a metal is assumed not to return. The layer is one packing in a small periodic cell, on an ideal slab, and a missing molecule repeats in every cell. A real layer has a range of gaps, and boundaries and dirt, and can spread aside to make room. A co-reactant can also change it, as by hydrolysing a silane's remaining ligands. So these numbers don't say whether a real film grows. No barrier in a layer has been checked against a measurement. Forty cases on layers were searched again, from another seed and with twice the effort. In r²SCAN+rVV10, 76 bound states moved by 0.06 eV on average (5% of the binding), and three were lower by 0.2 to 0.9 eV. 126 reactions' tops moved by 0.15 eV (13% of their mean distance from the gas's level): 12 were lower by 0.2 to 1.3 eV, and 14 higher by 0.2 to 1.0. So the fastest rate at 250 °C moved over a hundredfold on 17 of 75 faces. Both searches share their potentials and their rules for sites, and can miss the same path. These are calculated steps on ideal slabs, and no forecast of whether or where a film grows, even where the methods agree. A rule that we built on such steps called 22 of 50 published cases of selective deposition rightly (44%), where always saying “no selectivity” gets 25."], "members": [{"member": "AcOH [acetic acid]", "note": "O–H* + AlMe₃ → O–AlMe₂* + CH₄. Its top is a constrained structure, and no saddle. Somewhere on its path inhibitors have moved across the face, with no barrier calculated for that.", "r²SCAN+rVV10": -0.03, "rev-vdW-DF2": 0.27, "optB88-vdW": -0.02, "HSE06-D3(BJ)": 0.12, "ωB97M-V": -0.1}, {"member": "SiMe₂(NMe₂)₂ [bis(dimethylamino)dimethylsilane]", "note": "O–H* + AlMe₃ → O–AlMe₂* + CH₄.", "r²SCAN+rVV10": -0.61, "rev-vdW-DF2": -0.44, "optB88-vdW": -0.6, "HSE06-D3(BJ)": -0.56, "ωB97M-V": -0.5}, {"member": "SiMe₃(NMe₂) [(dimethylamino)trimethylsilane]", "note": "O–H* + AlMe₃ → O–AlMe₂* + CH₄.", "r²SCAN+rVV10": -0.33, "rev-vdW-DF2": -0.15, "optB88-vdW": -0.37, "HSE06-D3(BJ)": -0.28, "ωB97M-V": -0.28}, {"member": "aniline", "note": "O–H* + AlMe₃ → O–AlMe₂* + CH₄.", "r²SCAN+rVV10": 0.54, "rev-vdW-DF2": 0.78, "optB88-vdW": 0.58, "HSE06-D3(BJ)": 0.62, "ωB97M-V": 0.4}], "agreement": {"margin": 0.1, "all methods": {"on_each_member's_sign": {"agree": 3, "disagree": 0, "too_close_to_tell": 1}, "on_each_pair's_order": {"agree": 6, "disagree": 0}}, "rev-vdW-DF2 against r²SCAN+rVV10": {"on_each_member's_sign": {"agree": 3, "disagree": 0, "too_close_to_tell": 1}, "on_each_pair's_order": {"agree": 6, "disagree": 0}, "mean_difference": 0.223, "mean_absolute_difference_as_percent_of_the_mean_size": 58.9, "mean_absolute_difference_in_changes_between_members_as_percent_of_their_mean_size": 12.0}, "optB88-vdW against r²SCAN+rVV10": {"on_each_member's_sign": {"agree": 3, "disagree": 0, "too_close_to_tell": 1}, "on_each_pair's_order": {"agree": 6, "disagree": 0}, "mean_difference": 0.005, "mean_absolute_difference_as_percent_of_the_mean_size": 6.6, "mean_absolute_difference_in_changes_between_members_as_percent_of_their_mean_size": 6.4}, "HSE06-D3(BJ) against r²SCAN+rVV10": {"on_each_member's_sign": {"agree": 3, "disagree": 0, "too_close_to_tell": 1}, "on_each_pair's_order": {"agree": 6, "disagree": 0}, "mean_difference": 0.0825, "mean_absolute_difference_as_percent_of_the_mean_size": 21.9, "mean_absolute_difference_in_changes_between_members_as_percent_of_their_mean_size": 8.8}, "ωB97M-V against r²SCAN+rVV10": {"on_each_member's_sign": {"agree": 3, "disagree": 0, "too_close_to_tell": 1}, "on_each_pair's_order": {"agree": 6, "disagree": 0}, "mean_difference": -0.0125, "mean_absolute_difference_as_percent_of_the_mean_size": 24.5, "mean_absolute_difference_in_changes_between_members_as_percent_of_their_mean_size": 23.2}}}, {"quantity": "the whole precursor's adsorption energy on the layer with one molecule missing, in eV", "methods_and_checks": ["Plane-wave PAW DFT on slabs in the DFT code. Learned potentials proposed the structures, r²SCAN+rVV10 converged them, and any other method is a single point on those. Energies have no zero-point terms. Each member has the fastest of its searched reactions, by transition-state theory at 250 °C and 10 Pa, so the sort can change along the series. A product can fall back until its by-product leaves, or until a further step uses it up, which is assumed to take a second. An H atom that splits off an arriving molecule on a metal is assumed not to return. The layer is one packing in a small periodic cell, on an ideal slab, and a missing molecule repeats in every cell. A real layer has a range of gaps, and boundaries and dirt, and can spread aside to make room. A co-reactant can also change it, as by hydrolysing a silane's remaining ligands. So these numbers don't say whether a real film grows. No barrier in a layer has been checked against a measurement. Forty cases on layers were searched again, from another seed and with twice the effort. In r²SCAN+rVV10, 76 bound states moved by 0.06 eV on average (5% of the binding), and three were lower by 0.2 to 0.9 eV. 126 reactions' tops moved by 0.15 eV (13% of their mean distance from the gas's level): 12 were lower by 0.2 to 1.3 eV, and 14 higher by 0.2 to 1.0. So the fastest rate at 250 °C moved over a hundredfold on 17 of 75 faces. Both searches share their potentials and their rules for sites, and can miss the same path. These are calculated steps on ideal slabs, and no forecast of whether or where a film grows, even where the methods agree. A rule that we built on such steps called 22 of 50 published cases of selective deposition rightly (44%), where always saying “no selectivity” gets 25."], "members": [{"member": "AcOH [acetic acid]", "r²SCAN+rVV10": -1.5, "rev-vdW-DF2": -1.25, "optB88-vdW": -1.51, "HSE06-D3(BJ)": -1.47, "ωB97M-V": -1.53}, {"member": "SiMe₂(NMe₂)₂ [bis(dimethylamino)dimethylsilane]", "r²SCAN+rVV10": -1.81, "rev-vdW-DF2": -1.57, "optB88-vdW": -1.75, "HSE06-D3(BJ)": -1.85, "ωB97M-V": -1.78}, {"member": "SiMe₃(NMe₂) [(dimethylamino)trimethylsilane]", "r²SCAN+rVV10": -1.8, "rev-vdW-DF2": -1.58, "optB88-vdW": -1.84, "HSE06-D3(BJ)": -1.83, "ωB97M-V": -1.82}, {"member": "aniline", "r²SCAN+rVV10": -1.01, "rev-vdW-DF2": -0.85, "optB88-vdW": -1.08, "HSE06-D3(BJ)": -0.99, "ωB97M-V": -1.1}], "agreement": {"margin": 0.1, "all methods": {"on_each_member's_sign": {"agree": 4, "disagree": 0}, "on_each_pair's_order": {"agree": 5, "disagree": 0, "too_close_to_tell": 1}}, "rev-vdW-DF2 against r²SCAN+rVV10": {"on_each_member's_sign": {"agree": 4, "disagree": 0}, "on_each_pair's_order": {"agree": 5, "disagree": 0, "too_close_to_tell": 1}, "mean_difference": 0.217, "mean_absolute_difference_as_percent_of_the_mean_size": 14.2, "mean_absolute_difference_in_changes_between_members_as_percent_of_their_mean_size": 10.7}, "optB88-vdW against r²SCAN+rVV10": {"on_each_member's_sign": {"agree": 4, "disagree": 0}, "on_each_pair's_order": {"agree": 5, "disagree": 0, "too_close_to_tell": 1}, "mean_difference": -0.015, "mean_absolute_difference_as_percent_of_the_mean_size": 2.9, "mean_absolute_difference_in_changes_between_members_as_percent_of_their_mean_size": 15.6}, "HSE06-D3(BJ) against r²SCAN+rVV10": {"on_each_member's_sign": {"agree": 4, "disagree": 0}, "on_each_pair's_order": {"agree": 5, "disagree": 0, "too_close_to_tell": 1}, "mean_difference": -0.005, "mean_absolute_difference_as_percent_of_the_mean_size": 2.0, "mean_absolute_difference_in_changes_between_members_as_percent_of_their_mean_size": 9.6}, "ωB97M-V against r²SCAN+rVV10": {"on_each_member's_sign": {"agree": 4, "disagree": 0}, "on_each_pair's_order": {"agree": 5, "disagree": 0, "too_close_to_tell": 1}, "mean_difference": -0.0275, "mean_absolute_difference_as_percent_of_the_mean_size": 2.8, "mean_absolute_difference_in_changes_between_members_as_percent_of_their_mean_size": 13.7}}}, {"quantity": "the energy of the fastest reaction's top on the layer with one molecule missing, from the reactants, in eV", "methods_and_checks": ["Plane-wave PAW DFT on slabs in the DFT code. Learned potentials proposed the structures, r²SCAN+rVV10 converged them, and any other method is a single point on those. Energies have no zero-point terms. Each member has the fastest of its searched reactions, by transition-state theory at 250 °C and 10 Pa, so the sort can change along the series. A product can fall back until its by-product leaves, or until a further step uses it up, which is assumed to take a second. An H atom that splits off an arriving molecule on a metal is assumed not to return. The layer is one packing in a small periodic cell, on an ideal slab, and a missing molecule repeats in every cell. A real layer has a range of gaps, and boundaries and dirt, and can spread aside to make room. A co-reactant can also change it, as by hydrolysing a silane's remaining ligands. So these numbers don't say whether a real film grows. No barrier in a layer has been checked against a measurement. Forty cases on layers were searched again, from another seed and with twice the effort. In r²SCAN+rVV10, 76 bound states moved by 0.06 eV on average (5% of the binding), and three were lower by 0.2 to 0.9 eV. 126 reactions' tops moved by 0.15 eV (13% of their mean distance from the gas's level): 12 were lower by 0.2 to 1.3 eV, and 14 higher by 0.2 to 1.0. So the fastest rate at 250 °C moved over a hundredfold on 17 of 75 faces. Both searches share their potentials and their rules for sites, and can miss the same path. These are calculated steps on ideal slabs, and no forecast of whether or where a film grows, even where the methods agree. A rule that we built on such steps called 22 of 50 published cases of selective deposition rightly (44%), where always saying “no selectivity” gets 25."], "members": [{"member": "AcOH [acetic acid]", "note": "O–H* + AlMe₃ → O–AlMe₂* + CH₄. Somewhere on its path inhibitors have moved across the face, with no barrier calculated for that. Somewhere on its path other bonds changed too, or an inhibitor was pushed up.", "r²SCAN+rVV10": -0.34, "rev-vdW-DF2": -0.27, "optB88-vdW": -0.51, "HSE06-D3(BJ)": -0.39, "ωB97M-V": -0.24}, {"member": "SiMe₂(NMe₂)₂ [bis(dimethylamino)dimethylsilane]", "note": "O–H* + AlMe₃ → O–AlMe₂* + CH₄. Somewhere on its path other bonds changed too, or an inhibitor was pushed up.", "r²SCAN+rVV10": -1.06, "rev-vdW-DF2": -0.82, "optB88-vdW": -0.95, "HSE06-D3(BJ)": -1.01, "ωB97M-V": -0.9}, {"member": "SiMe₃(NMe₂) [(dimethylamino)trimethylsilane]", "note": "O–H* + AlMe₃ → O–AlMe₂* + CH₄. Somewhere on its path other bonds changed too, or an inhibitor was pushed up.", "r²SCAN+rVV10": -1.63, "rev-vdW-DF2": -1.39, "optB88-vdW": -1.64, "HSE06-D3(BJ)": -1.55, "ωB97M-V": -1.52}, {"member": "aniline", "note": "[C₆H₅N]H* + AlMe₃ → [C₆H₅N]AlMe₂* + CH₄, where the inhibitor's group is in square brackets.", "r²SCAN+rVV10": -0.03, "rev-vdW-DF2": 0.11, "optB88-vdW": -0.08, "HSE06-D3(BJ)": 0.02, "ωB97M-V": 0.04}], "agreement": {"margin": 0.1, "all methods": {"on_each_member's_sign": {"agree": 3, "disagree": 0, "too_close_to_tell": 1}, "on_each_pair's_order": {"agree": 6, "disagree": 0}}, "rev-vdW-DF2 against r²SCAN+rVV10": {"on_each_member's_sign": {"agree": 3, "disagree": 0, "too_close_to_tell": 1}, "on_each_pair's_order": {"agree": 6, "disagree": 0}, "mean_difference": 0.173, "mean_absolute_difference_as_percent_of_the_mean_size": 22.5, "mean_absolute_difference_in_changes_between_members_as_percent_of_their_mean_size": 11.1}, "optB88-vdW against r²SCAN+rVV10": {"on_each_member's_sign": {"agree": 3, "disagree": 0, "too_close_to_tell": 1}, "on_each_pair's_order": {"agree": 6, "disagree": 0}, "mean_difference": -0.03, "mean_absolute_difference_as_percent_of_the_mean_size": 11.1, "mean_absolute_difference_in_changes_between_members_as_percent_of_their_mean_size": 15.9}, "HSE06-D3(BJ) against r²SCAN+rVV10": {"on_each_member's_sign": {"agree": 3, "disagree": 0, "too_close_to_tell": 1}, "on_each_pair's_order": {"agree": 6, "disagree": 0}, "mean_difference": 0.0325, "mean_absolute_difference_as_percent_of_the_mean_size": 7.5, "mean_absolute_difference_in_changes_between_members_as_percent_of_their_mean_size": 7.1}, "ωB97M-V against r²SCAN+rVV10": {"on_each_member's_sign": {"agree": 3, "disagree": 0, "too_close_to_tell": 1}, "on_each_pair's_order": {"agree": 6, "disagree": 0}, "mean_difference": 0.11, "mean_absolute_difference_as_percent_of_the_mean_size": 14.4, "mean_absolute_difference_in_changes_between_members_as_percent_of_their_mean_size": 5.1}}}]}